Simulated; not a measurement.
{"material": "amorphous As₂₀Ge₁₀Se₅₇.₄S₁₂.₆", "family": "chalcogenide glasses", "design": {"Ge": 10, "As": 20, "Sb": 0, "Si": 0, "Ga": 0, "chalcogens": {"Se": 82, "S": 18}}, "nominal_atomic_percent": {"As": 20, "Ge": 10, "Se": 57.4, "S": 12.6}, "method": "One small cell of this glass, which a learned potential quenched from the melt. r²SCAN-D3 in the DFT code relaxed the atoms without spin, in a cell whose volume the potential had set, and HSE06 was run on the result. A gap lies between a cell's highest filled and lowest empty levels at Γ. The gap without tail states leaves about four orbitals per hundred atoms out of each band. The formation energy is from the elements' crystals, with no correction. The quench is many orders of magnitude faster than any real melt's, and the glass has no hydrogen or pores, so a deposited film may be denser or lighter. This composition may crystallise or unmix when it is really melted. In tests r²SCAN-D3 lowered the potential's resting cells by 20 to 75 meV/atom, so the potential's structures are approximate.", "check_against_measurements": "None of these values has been checked against measurements.", "atoms_in_the_cell": {"As": 16, "Ge": 8, "S": 10, "Se": 46}, "shows_crystalline_order": false, "formation_energy_ev_per_atom": -0.071, "r2scan_gap_ev": 1.06, "r2scan_gap_without_tail_states_ev": 1.723, "hse06_gap_ev": 1.556, "hse06_gap_without_tail_states_ev": 2.268, "relaxation": {"converged": true, "steps": 23, "energy_change_ev": -1.753, "largest_force_left_ev_per_angstrom": 0.045}, "structure_from_the_learned_potential": {"cubic_cell_side_angstrom": 13.524, "positions_angstrom": {"As": [[10.828, 1.222, 9.401], [10.147, 11.734, 8.176], [6.899, 2.694, 5.895], [9.093, 9.175, 12.764], [3.726, 0.938, 0.062], [6.861, 8.078, 6.404], [5.498, 13.052, 11.293], [13.33, 4.393, 4.618], [5.513, 2.415, 2.571], [12.062, 8.948, 0.76], [5.144, 9.57, 3.555], [7.578, 0.933, 8.813], [0.754, 0.616, 8.599], [1.237, 11.331, 6.015], [2.272, 0.562, 4.334], [7.382, 4.492, 8.521]], "Ge": [[10.349, 8.324, 7.266], [1.656, 6.844, 8.418], [4.334, 8.254, 8.699], [11.001, 3.225, 2.247], [8.485, 0.858, 1.748], [2.233, 12.901, 11.025], [12.538, 5.51, 7.851], [6.084, 11.826, 1.036]], "S": [[8.347, 9.238, 7.651], [7.599, 1.783, 10.908], [2.416, 2.146, 6.002], [0.229, 7.048, 6.698], [3.878, 11.448, 11.393], [5.652, 5.938, 10.915], [4.143, 12.826, 1.586], [3.156, 7.183, 1.778], [8.699, 3.595, 6.914], [7.093, 12.045, 12.569]], "Se": [[12.089, 5.646, 13.273], [3.371, 2.829, 1.532], [5.769, 4.733, 5.253], [0.718, 5.21, 0.319], [12.995, 1.892, 10.201], [0.867, 9.545, 4.37], [5.752, 2.574, 8.132], [8.603, 3.728, 10.492], [1.308, 10.628, 2.338], [2.223, 4.089, 4.98], [7.369, 8.899, 4.185], [11.362, 9.632, 12.083], [10.871, 2.654, 13.456], [0.454, 5.334, 9.757], [12.704, 11.17, 1.541], [5.556, 5.81, 13.104], [0.531, 11.983, 9.696], [6.233, 4.701, 2.924], [11.299, 0.152, 7.284], [10.861, 5.61, 2.326], [11.852, 9.987, 8.084], [12.377, 3.462, 6.65], [13.083, 2.503, 3.14], [6.812, 2.065, 0.565], [1.46, 0.25, 13.094], [1.087, 6.554, 2.256], [3.386, 12.283, 5.48], [9.763, 9.007, 1.55], [10.402, 12.575, 10.424], [9.082, 6.822, 12.102], [6.319, 12.448, 9.113], [5.155, 9.686, 7.005], [9.847, 5.894, 4.489], [4.016, 7.421, 3.818], [9.265, 2.236, 3.538], [10.758, 7.99, 4.925], [10.273, 0.383, 0.257], [10.401, 6.307, 8.531], [2.168, 8.928, 9.414], [0.127, 13.177, 4.964], [3.811, 6.143, 7.755], [5.612, 9.505, 1.186], [7.81, 5.944, 0.335], [7.668, 12.39, 2.728], [5.918, 8.092, 10.494], [2.918, 1.119, 9.574]]}}, "structure_relaxed_by_dft": {"cubic_cell_side_angstrom": 13.524, "positions_angstrom": {"As": [[10.787, 1.543, 9.148], [10.226, 12.047, 7.619], [6.77, 2.649, 6.145], [9.069, 9.173, 12.812], [3.656, 0.803, 0.308], [7.121, 7.723, 6.109], [5.276, 13.191, 11.339], [13.255, 4.528, 4.791], [5.545, 2.252, 2.761], [12.15, 9.064, 0.62], [5.158, 8.944, 3.158], [7.902, 0.571, 9.092], [0.693, 0.832, 8.77], [1.656, 11.135, 5.925], [2.208, 0.607, 4.429], [7.502, 4.427, 8.628]], "Ge": [[10.447, 8.56, 6.874], [1.683, 7.061, 8.573], [4.553, 8.028, 8.418], [10.891, 3.141, 2.468], [8.483, 0.663, 1.835], [2.009, 13.098, 11.319], [12.52, 5.911, 8.041], [6.041, 11.807, 1.129]], "S": [[8.426, 9.466, 6.858], [7.746, 1.676, 11.075], [2.403, 2.26, 5.994], [0.264, 7.334, 6.849], [3.683, 11.618, 11.602], [5.688, 5.921, 10.771], [4.203, 12.821, 1.92], [2.519, 7.589, 1.243], [8.722, 3.462, 6.93], [6.89, 12.256, 12.633]], "Se": [[11.764, 5.432, 13.491], [3.438, 2.774, 1.637], [5.55, 4.596, 5.37], [0.346, 4.801, 0.796], [12.773, 2.157, 10.238], [1.752, 9.685, 3.96], [5.845, 2.675, 8.418], [8.664, 3.633, 10.647], [1.322, 11.067, 2.122], [2.133, 4.168, 4.93], [7.256, 7.869, 3.71], [11.236, 9.743, 11.957], [10.912, 2.483, 0.163], [0.247, 5.933, 10.063], [12.51, 11.038, 1.952], [5.365, 6.289, 12.874], [0.359, 12.216, 9.896], [6.494, 4.4, 3.226], [11.639, 0.438, 7.154], [10.553, 5.492, 2.287], [11.9, 10.333, 7.584], [12.634, 3.775, 7.016], [12.84, 2.456, 3.694], [6.833, 2.015, 0.754], [1.302, 0.35, 13.455], [0.825, 6.59, 2.249], [3.569, 12.617, 5.719], [9.917, 8.971, 1.53], [10.047, 12.764, 9.969], [8.987, 6.768, 12.173], [6.302, 12.365, 9.28], [5.145, 9.15, 6.426], [9.783, 5.887, 4.883], [4.27, 6.824, 2.368], [9.34, 1.812, 3.706], [11.17, 7.8, 4.773], [10.286, 0.182, 0.422], [10.343, 6.761, 8.473], [2.626, 9.082, 9.33], [0.224, 12.863, 5.085], [3.639, 5.891, 7.935], [5.749, 9.507, 0.882], [7.592, 5.949, 0.286], [7.689, 12.18, 2.783], [6.45, 7.812, 9.83], [2.754, 1.384, 9.995]]}}, "run_times": ["a learned potential's quench at 0.5 K/ps in LAMMPS, 4 melts to a run, 4 runs (399 to 401 atoms): 5,159 to 6,015 s each on 4 vCPUs (AMD EPYC).", "a learned potential's quench of 6 small cells in LAMMPS (80 atoms): 203 s on 4 vCPUs (AMD EPYC).", "r²SCAN-D3 relaxation, 6 runs (79 to 80 atoms): 315 to 460 s each on 16 vCPUs (AMD EPYC, Intel Xeon).", "r²SCAN-D3 single point, 6 runs (79 to 80 atoms): 9 to 42 s each on 16 vCPUs (AMD EPYC, Intel Xeon).", "HSE06 single point, 6 runs (79 to 80 atoms): 27 to 104 s each on 16 vCPUs (AMD EPYC, Intel Xeon)."]}